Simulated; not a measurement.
{"material": "I4₁/amd Sn(100) on Fddd BaAu₂P₄(011)", "family": "metals on semiconductors and insulators", "design": {"substrate": "BaAu2P4", "film": "Sn", "fit": 1}, "method": "One abrupt interface between two stoichiometric slabs in vacuum, at 0 K, with the film strained to the substrate. Indices are on the axes of each space group's standard setting. Each crystal was relaxed beforehand in r²SCAN+rVV10 in VASP. The learned potential PET-MAD ranked its faces and endings, and with D3 chose the arrangement, and but for magnetic metals and some other magnets set the film's thinning and inner displacements and each slab's far face, which DFT holds as they are. r²SCAN+rVV10 in our DFT code (PAW, 480 eV, dipole correction) relaxed up to 6 Å on each side of the interface, and the same atoms of each slab alone, for up to three pairs of endings. The values are those of the pair with the highest work of separation less the cost of its two cuts, which is the potential's less what the bare slabs gain in DFT. Band edges are those of the unstrained bulk crystals in HSE06, plus any spin–orbit shift from r²SCAN in VASP, lined up by the atoms' potentials in each slab's middle, and followed to the interface along any field there.", "check_against_measurements": {"summary": "The barriers were compared with published measurements on 249 pairs, whatever face was measured and with a pair's two barriers related by its measured gap, and were 0.45 eV off for electrons and 0.53 for holes (root mean square), with the largest misses on wide gaps. Their differences between two substrates under one metal beat predicting none, though for electrons only narrowly without the gaps of over 5 eV, but those between two metals on one substrate didn't: they were 0.44 eV off against 0.38, though 70% of those measured at 0.2 eV or more had the right sign. The works were compared with those of 62 pairs, mostly from liquid drops on ceramics or glass and then raised by 28% (the median by which the solid metals' calculated surface energies exceed their liquids' measured surface tensions), and were 0.76 J/m² too high on average, most of all on nitrides, SiC and diamond, and their differences were worse than predicting none (1.04 against 0.54 J/m²). The dipole is unchecked. Where two metals' barriers were calculated to differ by 0.65 eV or more, the measured difference was typically a third of that, so a ranking of metals is the calculation's, and may not hold in real contacts. The 25 electron barriers that were calculated at 0.6 eV or less, with 1.5 eV or more for holes, were 0.5 eV too low on average. About a fifth of the library was added after this comparison: most of its magnets, ordered alloys and semimetals, every crystal of over 24 atoms, and those with Pr, Nd or a noble gas. Eleven electron barriers with those metals, seven of them Cr's, were then 0.77 eV off, or 0.43 without Cr on BN, which was 2.2 eV too low. Three more were stopped unfinished.", "properties": {"electron barrier": {"bar": "missed, with an error in a change of substrate of 0.63 eV, against a bar of 0.40 and 1.31 for predicting no change", "least_change_taken_as_resolved": "0.65 eV"}, "hole barrier": {"bar": "missed, with an error in a change of substrate of 0.80 eV, against a bar of 0.40 and 1.71 for predicting no change", "least_change_taken_as_resolved": "0.8 eV"}}, "failed": {"a barrier's change between two metals on one substrate": "an error of 0.44 eV, against a bar of 0.40 and 0.38 for predicting no change", "work of separation": "an error in a change of 1.04 J/m², against a bar of 0.45 and 0.54 for predicting no change"}}, "known_limit": "Against measurements of liquid metals on crystals with a gap, this method's works of separation did worse than predicting no change. They are those of ideal, clean faces, and can be many times the measured ones, above all on diamond, SiC and nitrides. Our DFT code often warns that a k-mesh, which is shifted off Γ, lacks the crystal's symmetry. For 107 bulk crystals with that warning, the HSE06 gaps were within 0.1 eV of VASP's. Its effect on the slabs is untested.", "warnings": ["Nothing tests how far the two crystals would react in time, or whether this interface could be grown. Other faces, endings or oxygen contents can give very different values."], "caution": "Some of these results are doubtful; see the notes after them.", "substrate": {"formula": "BaAu2P4", "space_group": "Fddd", "lattice_lengths_A": [6.518, 8.895, 21.862], "face": "(011)", "cells_in_the_ending": 1, "outer_planes_before_relaxing": "Au₂P₂, P₂ at 1.3 Å, Ba₂ at 1.6 Å, P₂ at 1.9 Å", "on_the_relaxed_bare_face": "each element's outermost atom lies at a depth of 0.0 Å for P, 0.3 Å for Au and 1.6 Å for Ba", "hse06_gap_eV": 0.77, "r2scan_rvv10_gap_without_spin_orbit_coupling_eV": 0.48, "spin_orbit_coupling_included": true, "bare_ionisation_energy_eV": 5.08, "bare_electron_affinity_eV": 4.32}, "film": {"formula": "Sn", "space_group": "I4_1/amd", "lattice_lengths_A": [5.836, 5.836, 3.185], "face": "(100)", "cells_in_the_ending": 1, "outer_planes_before_relaxing": "Sn₂, Sn₂ at 2.9 Å", "note": "The lattice lengths are the unstrained crystal's, and the bare levels the strained film's.", "bare_work_function_eV": 4.11}, "fit": "4 cells of Sn(100) on 1 of BaAu₂P₄(011), with [001] along [100], in 76.9 Å² and 116 atoms; the film is strained by +2.3% and +1.1% in the plane and −2.2% along its normal", "values": {"electron_barrier_eV": 0.57, "hole_barrier_eV": 0.2, "work_of_separation_J_per_m2": 1.01, "shortest_distance_across_A": 2.59, "interface_dipole_eV": -0.77}, "standard_errors": {"electron_barrier_eV": 0.2, "hole_barrier_eV": 0.2, "interface_dipole_eV": 0.2}, "definitions": {"electron_barrier_eV": "The substrate's conduction edge less the Fermi level.", "hole_barrier_eV": "The Fermi level less the substrate's valence edge.", "work_of_separation_J_per_m2": "The energy to part the interface into two relaxed slabs, with the film still strained.", "shortest_distance_across_A": "The shortest distance between an atom of the substrate and one of the film.", "interface_dipole_eV": "How far joining raises the film's levels against the substrate's, from where a common vacuum level puts them.", "standard_errors": "Rough allowances for tied endings, a field in a slab, charge in r²SCAN's bands or a semimetal's gap on the k-mesh. They aren't statistical, and leave out the method's own error."}, "search": ["the learned potential PET-MAD, with D3's dispersion, relaxed 32 placings, and has a work of separation of 0.93 J/m² for this one", "BaAu₂P₄ ends, before relaxing and in one cell of its face, in Au₂P₂, P₂ at 1.3 Å, Ba₂ at 1.6 Å, P₂ at 1.9 Å", "Sn ends, before relaxing and in one cell of its face, in Sn₂, Sn₂ at 2.9 Å"], "other_endings": [], "bonding": "shortest distance across 2.59 Å (Sn–P, the film's atom first); contacts within 1.17 times their covalent radii and 0.7 Å of both atoms' shortest: Sn–P 2.6 per nm² at 2.59–2.60 Å, Sn–Au 5.2 per nm² at 2.94–3.00 Å", "structure": {"cell_A": [[6.518, 0.0, 0.0], [0.0, 11.801, 0.0], [0.0, 0.0, 48.0]], "symbols": "P P Au Au P P Ba Ba P P Au Au P P P P Au Au P P Ba Ba P P Au Au P P P P Au Au P P Ba Ba P P Au Au P P P P Au Au P P Ba Ba P P Au Au P P P P Au Au P P Ba Ba P P Au Au P P P P Au Au P P Ba Ba P P Au Au P P Sn Sn Sn Sn Sn Sn Sn Sn Sn Sn Sn Sn Sn Sn Sn Sn Sn Sn Sn Sn Sn Sn Sn Sn Sn Sn Sn Sn Sn Sn Sn Sn", "substrate_atoms": 84, "positions_from_the_learned_potential_A": [[2.77, 2.23, 6.93], [5.36, 8.13, 6.96], [3.52, 6.73, 7.24], [4.62, 0.84, 7.24], [0.16, 11.74, 8.04], [1.46, 5.84, 8.05], [5.12, 4.1, 8.47], [3.01, 10.01, 8.46], [1.22, 1.88, 8.42], [0.42, 7.78, 8.42], [5.0, 7.4, 9.74], [3.14, 1.5, 9.75], [6.05, 11.2, 10.07], [2.1, 5.3, 10.07], [5.17, 1.25, 10.94], [2.98, 7.15, 10.94], [0.03, 5.11, 11.24], [1.6, 11.01, 11.24], [3.66, 10.35, 12.28], [4.49, 4.45, 12.28], [1.63, 2.48, 12.58], [0.0, 8.38, 12.58], [4.49, 0.51, 12.88], [3.66, 6.41, 12.88], [1.63, 5.79, 13.92], [0.0, 11.69, 13.92], [2.86, 9.58, 14.17], [5.28, 3.68, 14.17], [2.03, 11.4, 15.1], [6.12, 5.5, 15.1], [3.26, 3.39, 15.35], [4.89, 9.29, 15.35], [0.4, 8.67, 16.39], [1.23, 2.77, 16.39], [4.89, 0.8, 16.7], [3.26, 6.7, 16.7], [1.23, 10.63, 17.0], [0.4, 4.73, 17.0], [4.89, 4.11, 18.04], [3.26, 10.01, 18.04], [6.12, 7.9, 18.29], [2.03, 2.0, 18.29], [5.28, 9.73, 19.22], [2.86, 3.83, 19.22], [6.52, 1.72, 19.47], [1.63, 7.62, 19.47], [3.66, 7.0, 20.51], [4.49, 1.1, 20.51], [1.63, 10.93, 20.82], [0.0, 5.03, 20.82], [4.49, 8.96, 21.12], [3.66, 3.06, 21.12], [1.63, 2.44, 22.16], [0.0, 8.34, 22.16], [2.86, 6.23, 22.41], [5.28, 0.33, 22.41], [2.03, 8.05, 23.34], [6.12, 2.15, 23.34], [3.26, 0.04, 23.59], [4.89, 5.94, 23.59], [0.4, 5.32, 24.63], [1.23, 11.22, 24.63], [4.89, 9.25, 24.94], [3.26, 3.35, 24.94], [1.23, 7.28, 25.24], [0.4, 1.38, 25.24], [4.84, 0.74, 26.31], [3.31, 6.64, 26.3], [6.22, 4.56, 26.57], [1.92, 10.46, 26.56], [5.37, 6.38, 27.5], [2.77, 0.48, 27.5], [6.37, 10.24, 27.67], [1.78, 4.34, 27.67], [3.75, 3.77, 28.86], [4.39, 9.67, 28.86], [1.81, 7.53, 29.03], [6.32, 1.61, 29.05], [4.84, 5.61, 29.5], [3.3, 11.51, 29.5], [1.23, 10.61, 30.4], [0.41, 4.7, 30.38], [2.35, 3.22, 30.44], [5.8, 9.13, 30.45], [2.51, 6.33, 41.07], [5.7, 9.28, 41.07], [0.71, 9.27, 38.4], [1.0, 6.32, 38.39], [2.32, 6.32, 35.43], [5.7, 9.27, 35.4], [1.34, 9.23, 32.96], [0.8, 6.34, 32.74], [2.51, 0.43, 41.07], [5.7, 3.38, 41.07], [0.71, 3.37, 38.4], [1.0, 0.42, 38.39], [2.33, 0.42, 35.43], [5.73, 3.38, 35.72], [0.19, 3.33, 32.92], [0.78, 0.44, 32.75], [5.77, 6.33, 41.07], [2.44, 9.28, 41.07], [3.97, 9.27, 38.4], [4.26, 6.32, 38.39], [5.6, 6.32, 35.46], [2.49, 9.27, 35.73], [4.42, 9.26, 32.64], [4.03, 6.31, 32.77], [5.77, 0.43, 41.07], [2.44, 3.38, 41.07], [3.97, 3.37, 38.4], [4.26, 0.42, 38.39], [5.62, 0.42, 35.48], [2.51, 3.37, 35.44], [3.67, 3.36, 32.65], [4.12, 0.42, 32.78]], "relaxed_positions_A": [[2.77, 2.23, 6.93], [5.36, 8.13, 6.96], [3.52, 6.73, 7.24], [4.62, 0.84, 7.24], [0.16, 11.74, 8.04], [1.46, 5.84, 8.05], [5.12, 4.1, 8.47], [3.01, 10.01, 8.46], [1.22, 1.88, 8.42], [0.42, 7.78, 8.42], [5.0, 7.4, 9.74], [3.14, 1.5, 9.75], [6.05, 11.2, 10.07], [2.1, 5.3, 10.07], [5.17, 1.25, 10.94], [2.98, 7.15, 10.94], [0.03, 5.11, 11.24], [1.6, 11.01, 11.24], [3.66, 10.35, 12.28], [4.49, 4.45, 12.28], [1.63, 2.48, 12.58], [0.0, 8.38, 12.58], [4.49, 0.51, 12.88], [3.66, 6.41, 12.88], [1.63, 5.79, 13.92], [0.0, 11.69, 13.92], [2.86, 9.58, 14.17], [5.28, 3.68, 14.17], [2.03, 11.4, 15.1], [6.12, 5.5, 15.1], [3.26, 3.39, 15.35], [4.89, 9.29, 15.35], [0.4, 8.67, 16.39], [1.23, 2.77, 16.39], [4.89, 0.8, 16.7], [3.26, 6.7, 16.7], [1.23, 10.63, 17.0], [0.4, 4.73, 17.0], [4.89, 4.11, 18.04], [3.26, 10.01, 18.04], [6.12, 7.9, 18.29], [2.03, 2.0, 18.29], [5.28, 9.73, 19.22], [2.86, 3.83, 19.22], [6.52, 1.72, 19.47], [1.63, 7.62, 19.47], [3.66, 7.0, 20.51], [4.49, 1.1, 20.51], [1.63, 10.93, 20.82], [0.0, 5.03, 20.82], [4.49, 8.96, 21.12], [3.66, 3.06, 21.12], [1.63, 2.44, 22.16], [0.0, 8.34, 22.16], [2.86, 6.23, 22.41], [5.28, 0.33, 22.41], [2.03, 8.05, 23.34], [6.12, 2.15, 23.34], [3.26, 0.04, 23.59], [4.89, 5.94, 23.59], [0.4, 5.32, 24.63], [1.23, 11.22, 24.63], [4.89, 9.25, 24.94], [3.26, 3.35, 24.94], [1.23, 7.28, 25.24], [0.4, 1.38, 25.24], [4.84, 0.73, 26.29], [3.31, 6.63, 26.29], [6.2, 4.56, 26.56], [1.95, 10.46, 26.56], [5.36, 6.4, 27.51], [2.78, 0.5, 27.51], [6.39, 10.22, 27.68], [1.76, 4.32, 27.67], [3.74, 3.74, 28.89], [4.42, 9.64, 28.89], [1.79, 7.5, 28.97], [6.35, 1.59, 28.99], [4.78, 5.63, 29.5], [3.37, 11.53, 29.51], [1.26, 10.58, 30.33], [0.37, 4.69, 30.31], [2.31, 3.2, 30.47], [5.83, 9.08, 30.48], [2.47, 6.41, 41.02], [5.66, 9.36, 41.02], [0.67, 9.35, 38.35], [0.96, 6.4, 38.35], [2.37, 6.39, 35.45], [5.52, 9.34, 35.42], [1.26, 9.34, 33.01], [0.83, 6.4, 32.72], [2.47, 0.51, 41.02], [5.66, 3.46, 41.02], [0.67, 3.45, 38.35], [0.96, 0.5, 38.35], [2.39, 0.49, 35.44], [5.67, 3.45, 35.74], [0.24, 3.44, 32.97], [0.8, 0.52, 32.73], [5.73, 6.41, 41.02], [2.4, 9.36, 41.02], [3.93, 9.35, 38.35], [4.22, 6.4, 38.35], [5.68, 6.39, 35.44], [2.43, 9.35, 35.74], [4.33, 9.32, 32.6], [3.99, 6.36, 32.75], [5.73, 0.51, 41.02], [2.4, 3.46, 41.02], [3.93, 3.45, 38.35], [4.22, 0.5, 38.35], [5.71, 0.5, 35.46], [2.55, 3.43, 35.47], [3.71, 3.41, 32.64], [4.18, 0.47, 32.76]], "largest_force_eV_per_A": 0.031}, "notes_on_the_results": {"warnings": ["Alone, the slab of BaAu₂P₄ has states deep in its gap, as a face that isn't fully reconstructed does. Its bare levels, the dipole and the work may therefore be far from a real surface's, and so may the line-up where the crystals hardly bond.", "The Fermi level has reached r²SCAN's own valence band, whose carriers hold it back, so the barriers are less sure. The edges are read just behind the relaxed atoms.", "In the joined cell, through much of the slab of Sn, some distances between neighbours have changed by about 0.4 Å beyond any strain, so it may no longer have the structure that is named."]}, "run_times": ["structure search with the learned potential PET-MAD and D3 (116 atoms): 210 s on 16 vCPUs (AMD EPYC).", "r²SCAN+rVV10 potentials and edges of a bulk crystal in our DFT code (14 atoms): 11 s on 16 vCPUs (AMD EPYC).", "HSE06 band edges of a bulk crystal in our DFT code (14 atoms): 13 s on 16 vCPUs (AMD EPYC).", "r²SCAN+rVV10 relaxation of a slab in our DFT code, 3 runs (32 to 116 atoms): 96 to 629 s each on 16 vCPUs (Intel Xeon).", "r²SCAN+rVV10 single point of a slab in our DFT code (116 atoms): 204 s on 60 vCPUs (Intel Xeon).", "r²SCAN+rVV10 single point of a slab in our DFT code, 2 runs (32 to 84 atoms): 25 to 284 s each on 16 vCPUs (AMD EPYC, Intel Xeon)."]}